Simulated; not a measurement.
{"title": "C dissolved in RuAl, between its sites and at its vacancies", "series": ["C in intermetallic compounds, at vacancies", "C in intermetallic compounds, between the sites", "Light impurities in RuAl, at Al vacancies", "Light impurities in RuAl, at Ru vacancies", "Light impurities in RuAl, between the sites"], "method": "Plane-wave PAW DFT in VASP 6.6.1, in a neutral periodic cell of the ideal crystal, of fixed size, with no spin–orbit coupling. The supercells have no spin, though PBEsol tested the guest's main structures for a moment. The learned potentials PET-MAD-S 1.6 and PET-OMat-S 1.0 proposed structures and shaped the optimiser's steps, and give none of the values. r²SCAN relaxed them with quicker settings: a coarse 2×2×2 k-mesh, a smearing of 0.2 eV, a cutoff of 400 eV, and softer PAW datasets, some with fewer semicore shells. Those also gave the guest's force constants, by central differences with the host held still. Its final energies are single points at 500 eV, with the recommended or harder datasets, on a 5×5×5 mesh in the coarse mesh's density (Harris's energy), extrapolated from a smearing of 0.1 eV to none. For those each structure was given any symmetry that it had within 0.1 Å, and stretched to those datasets' lattice, which was relaxed at 800 eV. r²SCAN+rVV10, PBEsol and RPBE gave single points at those structures on the coarse mesh, stretched to each one's own lattice (for r²SCAN+rVV10 only to first order, by the pressure), and take r²SCAN's correction for the mesh and its force constants. Each relaxed its own gases and elements.", "search": "Each potential relaxed the guest from starts all over the crystal and within 2.8 Å of each vacancy, and shook the lowest forms. Forms with a neighbour of another element in the vacancy, and the guest at that neighbour's site, were also sought. r²SCAN screened the unlike low ones by single points, and relaxed the likeliest. A lower form can be missed, and the guest meets no other defect or guest. Twenty random cases were searched again, harder and from another seed but with the same potentials. They gave no lower interstitial, and one trap that was 0.04 eV lower. ", "definitions": "A solution energy is that of putting one guest atom in the crystal, in the lowest form found, and is positive where that costs energy. It's static unless it has the zero-point energies, of the guest and the gas alone. At a vacancy the guest may take the empty site or lie beside it, and the removed atom joins its own pure element (face-centred cubic Al; hexagonal close-packed Ru), so those energies are lower in a crystal that is poor in that element, and the sites are not for one equilibrium. A binding energy is that gained when an interstitial guest meets a vacancy that is already there. A solubility is the guests per host atom in equilibrium with 1 bar of each named gas, for an ideal gas and guests that don't meet. Above about −2 it only says how far the guest's activity must fall for the solution to be dilute, and any compound that the guest forms with the host would cap it. Values at a temperature count the guest's own harmonic vibrations and its equivalent places, but not the host's vibrations, expansion, melting or changes of phase, which can be worth a decade or two. A relaxation volume is the defect's swelling of the crystal at a fixed shape: the rise in the cell's pressure times its volume, over the bulk modulus for an even scaling of the perfect crystal. A free crystal's can differ much where the crystal is anisotropic or its atoms shift under pressure, and a small one even in sign. The strain energy is roughly what the even swelling would release, and hasn't been taken off.", "known_errors": "We found no sound measurement for this sort of guest and host, so these values are unchecked. In tests, a still finer mesh moved solution and binding energies by up to 0.07 eV (6%) in eight cases, harder datasets at 600 eV by up to 0.04 eV (1%) in six, and a self-consistent density moved five solution energies by up to 0.03 eV (1%). Seventeen metals' vacancies were within 3% of a second program's. The fine mesh's own correction can be 0.6 eV (20 to 60%), so the other methods, which borrow it, aren't wholly independent. The cell's size wasn't tested. Relaxation volumes come from the coarse mesh, and were up to 12% off for five interstitials, and probably about 20% for copper's vacancy, though one doubtful test gave 50%.", "host": {"name": "RuAl", "structure": "CsCl type", "space_group": "Pm-3m (221)", "r²SCAN lattice constants, Å": [2.983, 2.983, 2.983], "r²SCAN bulk modulus, under a uniform stretch with no relaxation, GPa": 222, "supercell": "108 sites, about 13 Å or more from their images", "formation energy, eV per atom": {"r²SCAN": -0.72, "r²SCAN+rVV10": -0.71, "PBEsol": -0.63, "RPBE": -0.64}, "r²SCAN mean Bader charges, e": {"Ru": -2.05, "Al": 2.05}}, "forms": {"as an interstitial": {"solution energy, eV": {"from diamond": {"static": {"r²SCAN": 1.17, "r²SCAN+rVV10": 1.2, "PBEsol": 1.22, "RPBE": 1.18}}, "from CH₄, leaving H₂": {"static": {"r²SCAN": 2.52, "r²SCAN+rVV10": 2.42, "PBEsol": 2.51, "RPBE": 2.62}, "with zero-point energies": {"r²SCAN": 1.97, "r²SCAN+rVV10": 1.87, "PBEsol": 1.98, "RPBE": 2.1}}}, "agreement": "r²SCAN, r²SCAN+rVV10, PBEsol and RPBE put the static solution energy from diamond from 1.17 to 1.22 eV, a spread of 4% of r²SCAN's value.", "log₁₀ of the solubility in this form": {"under CH₄ and H₂": {"100 °C": {"r²SCAN": -23.4, "r²SCAN+rVV10": -22.1, "PBEsol": -23.5, "RPBE": -25.1}, "400 °C": {"r²SCAN": -10.6, "r²SCAN+rVV10": -9.9, "PBEsol": -10.7, "RPBE": -11.6}, "800 °C": {"r²SCAN": -4.4, "r²SCAN+rVV10": -4.0, "PBEsol": -4.5, "RPBE": -5.1}}}, "r²SCAN's lowest form": {"form": "The guest lies 1.49 Å from the nearest site, which is one of Al.", "guest's nearest atoms' distances, Å": {"Al": [1.92, 1.92], "Ru": [2.03, 2.03, 2.03, 2.03]}, "guest's Bader charge, e": -1.53, "guest's Bader volume, Å³": 9.5, "quanta of the guest's vibrations, meV": [68, 68, 106], "relaxation volume, Å³": 8.6, "strain energy of the fixed cell, eV": 0.04, "atoms around the guest (x y z from it, Å)": "Al 0.00 0.00 -1.92; Al 0.00 0.00 1.92; Ru -1.43 -1.43 0.00; Ru 1.43 1.43 0.00; Ru 1.43 -1.43 0.00; Ru -1.43 1.43 0.00; Al -2.99 0.00 1.53; Al 0.00 -2.99 1.53; Al 2.99 0.00 -1.53; Al 0.00 2.99 -1.53; Al 2.99 0.00 1.53; Al 0.00 2.99 1.53; Al -2.99 0.00 -1.53; Al 0.00 -2.99 -1.53"}}, "at the Al vacancy": {"lone vacancy's formation energy, eV": {"r²SCAN": 3.88, "r²SCAN+rVV10": 3.97, "PBEsol": 3.8, "RPBE": 3.55}, "solution energy, with the making of the vacancy, eV": {"from diamond": {"static": {"r²SCAN": 3.96, "r²SCAN+rVV10": 4.0, "PBEsol": 3.85, "RPBE": 3.65}}, "from CH₄, leaving H₂": {"static": {"r²SCAN": 5.31, "r²SCAN+rVV10": 5.22, "PBEsol": 5.14, "RPBE": 5.1}, "with zero-point energies": {"r²SCAN": 4.74, "r²SCAN+rVV10": 4.65, "PBEsol": 4.59, "RPBE": 4.55}}}, "binding energy, eV": {"static": {"r²SCAN": 1.09, "r²SCAN+rVV10": 1.17, "PBEsol": 1.17, "RPBE": 1.08}, "with zero-point energies": {"r²SCAN": 1.12, "r²SCAN+rVV10": 1.19, "PBEsol": 1.2, "RPBE": 1.1}}, "agreement": "r²SCAN, r²SCAN+rVV10, PBEsol and RPBE put the static binding energy from 1.08 to 1.17 eV, a spread of 8% of r²SCAN's value.", "log₁₀ of the vacancies per host atom that would trap half of the guests": {"100 °C": {"r²SCAN": -14.9, "r²SCAN+rVV10": -15.8, "PBEsol": -15.9, "RPBE": -14.7}, "400 °C": {"r²SCAN": -8.2, "r²SCAN+rVV10": -8.7, "PBEsol": -8.8, "RPBE": -8.1}, "800 °C": {"r²SCAN": -5.1, "r²SCAN+rVV10": -5.5, "PBEsol": -5.5, "RPBE": -5.1}}, "the lone vacancy, in r²SCAN": "Its lowest form found isn't the plain one. Site with no atom of its own within 0.7 Å: Ru (2.6 Å from the emptied site). An atom of Ru (0.3 Å from the emptied site) stands on a site of Al.", "in r²SCAN": {"form": "The guest lies 1.14 Å from the nearest site, which is one of Al. Site with no atom of its own within 0.7 Å: Al (1.1 Å from the guest).", "guest's nearest atoms' distances, Å": {"Ru": [2.02, 2.02, 2.02, 2.02], "Al": [2.1]}, "guest's Bader charge, e": -0.92, "guest's Bader volume, Å³": 9.5, "quanta of the guest's vibrations, meV": [59, 66, 66], "relaxation volume, Å³": -1.5, "strain energy of the fixed cell, eV": 0.0, "atoms around the guest (x y z from it, Å)": "Ru 1.41 -0.30 -1.41; Ru -1.41 -0.30 -1.41; Ru 1.41 -0.30 1.41; Ru -1.41 -0.30 1.41; Al 0.00 -2.10 0.00; Al -3.02 1.16 0.00; Al 0.00 1.16 3.02; Al 0.00 1.16 -3.02; Al 3.02 1.16 0.00; Ru -1.44 2.64 -1.44; Ru 1.44 2.64 1.44; Ru -1.44 2.64 1.44; Ru 1.44 2.64 -1.44"}}, "at the Ru vacancy": {"lone vacancy's formation energy, eV": {"r²SCAN": 1.81, "r²SCAN+rVV10": 1.9, "PBEsol": 1.77, "RPBE": 1.62}, "solution energy, with the making of the vacancy, eV": {"from diamond": {"static": {"r²SCAN": 2.95, "r²SCAN+rVV10": 3.08, "PBEsol": 3.04, "RPBE": 2.77}}, "from CH₄, leaving H₂": {"static": {"r²SCAN": 4.3, "r²SCAN+rVV10": 4.3, "PBEsol": 4.34, "RPBE": 4.22}, "with zero-point energies": {"r²SCAN": 3.76, "r²SCAN+rVV10": 3.76, "PBEsol": 3.81, "RPBE": 3.7}}}, "binding energy, eV": {"static": {"r²SCAN": 0.03, "r²SCAN+rVV10": 0.01, "PBEsol": -0.06, "RPBE": 0.02}, "with zero-point energies": {"r²SCAN": 0.03, "r²SCAN+rVV10": 0.01, "PBEsol": -0.06, "RPBE": 0.02}}, "agreement": "r²SCAN, r²SCAN+rVV10, PBEsol and RPBE put the static binding energy from -0.06 to 0.03 eV, and differ on its sign.", "note": "The guest is hardly bound, or repelled, at the places tried near that vacancy, and one further off may bind it more.", "in r²SCAN": {"form": "The guest lies 1.5 Å from the nearest site, which is one of Al. Site with no atom of its own within 0.7 Å: Ru (2.2 Å from the guest).", "guest's nearest atoms' distances, Å": {"Al": [1.92, 1.92], "Ru": [1.94, 1.94, 1.98]}, "guest's Bader charge, e": -1.46, "guest's Bader volume, Å³": 11.1, "quanta of the guest's vibrations, meV": [58, 88, 105], "relaxation volume, Å³": 7.5, "strain energy of the fixed cell, eV": 0.03, "atoms around the guest (x y z from it, Å)": "Al 1.91 0.11 -0.11; Al -1.91 0.11 -0.11; Ru 0.00 1.48 1.26; Ru 0.00 -1.26 -1.48; Ru 0.00 -1.40 1.40; Al 1.53 -2.90 -0.08; Al 1.53 0.08 2.90; Al -1.53 -2.90 -0.08; Al -1.53 0.08 2.90; Al -1.54 3.07 -0.10; Al -1.54 0.10 -3.07; Al 1.54 3.07 -0.10; Al 1.54 0.10 -3.07"}}}, "run_times": ["a perfect crystal, relaxed in r²SCAN in VASP, 5 runs (1 to 2 atoms): 42 to 171 s each on 32 vCPUs (AMD EPYC, Intel Xeon).", "a perfect crystal, relaxed in PBEsol in VASP, 4 runs (1 to 2 atoms): 27 to 61 s each on 32 vCPUs (AMD EPYC).", "a perfect crystal, relaxed in RPBE in VASP, 4 runs (1 to 2 atoms): 25 to 104 s each on 32 vCPUs (AMD EPYC, Intel Xeon).", "a perfect crystal, relaxed in r²SCAN+rVV10 in VASP, 4 runs (1 to 2 atoms): 52 to 169 s each on 32 vCPUs (AMD EPYC, Intel Xeon).", "a reference gas, relaxed in r²SCAN in VASP, with its vibrations, 2 runs (2 to 5 atoms): 197 to 443 s each on 16 vCPUs (AMD EPYC).", "a reference gas, relaxed in PBEsol in VASP, with its vibrations, 2 runs (2 to 5 atoms): 195 to 223 s each on 16 vCPUs (AMD EPYC).", "a reference gas, relaxed in RPBE in VASP, with its vibrations, 2 runs (2 to 5 atoms): 90 to 269 s each on 16 vCPUs (AMD EPYC, Intel Xeon).", "a reference gas, relaxed in r²SCAN+rVV10 in VASP, with its vibrations, 2 runs (2 to 5 atoms): 550 to 2,214 s each on 16 vCPUs (AMD EPYC).", "single points in r²SCAN and r²SCAN+rVV10 in VASP, with Bader charges by critic2, and r²SCAN's levels on the fine mesh, 8 runs (107 to 109 atoms): 3,466 to 6,079 s each on 32 vCPUs (AMD EPYC, Intel Xeon).", "a PBEsol single point in VASP, on the coarse mesh, 8 runs (107 to 109 atoms): 600 to 977 s each on 16 vCPUs (AMD EPYC, Intel Xeon).", "a RPBE single point in VASP, on the coarse mesh, 8 runs (107 to 109 atoms): 725 to 1,095 s each on 16 vCPUs (AMD EPYC, Intel Xeon).", "a search for forms and paths with the learned potential PET-MAD-S 1.6, which only proposes structures (109 atoms): 841 s on 8 vCPUs (AMD EPYC).", "a search for forms and paths with the learned potential PET-OMat-S 1.0, which only proposes structures (109 atoms): 526 s on 8 vCPUs (AMD EPYC).", "the choice of the next runs, with any further paths from the learned potential PET-MAD-S 1.6, 4 runs: 2 to 3 s each on 4 vCPUs (AMD EPYC).", "a r²SCAN single point in VASP, to screen a proposed structure, 20 runs (107 to 109 atoms): 406 to 1,638 s each on 16 vCPUs (AMD EPYC, Intel Xeon).", "a r²SCAN relaxation in VASP, with the guest's force constants, 5 runs (108 to 109 atoms): 1,124 to 2,575 s each on 32 vCPUs (AMD EPYC, Intel Xeon).", "a r²SCAN search for a saddle in VASP, with the guest's force constants and a descent to its ends, 2 runs (109 atoms): 3,102 to 5,017 s each on 32 vCPUs (AMD EPYC, Intel Xeon).", "PBEsol single points in VASP, with and without spin, 4 runs (108 to 109 atoms): 1,139 to 1,687 s each on 16 vCPUs (AMD EPYC, Intel Xeon).", "a search for single sites' forms with the learned potential PET-MAD-S 1.6, which only proposes structures, 2 runs (107 atoms): 273 to 316 s each on 4 vCPUs (AMD EPYC).", "a search for single sites' forms with the learned potential PET-OMat-S 1.0, which only proposes structures, 2 runs (107 atoms): 238 to 246 s each on 4 vCPUs (AMD EPYC).", "a r²SCAN relaxation in VASP, 2 runs (107 atoms): 880 to 1,251 s each on 32 vCPUs (AMD EPYC).", "a search for the guest's forms at a vacancy with the learned potential PET-MAD-S 1.6, which only proposes structures, 4 runs (108 atoms): 104 to 273 s each on 8 vCPUs (AMD EPYC, Intel Xeon).", "a search for the guest's forms at a vacancy with the learned potential PET-OMat-S 1.0, which only proposes structures, 2 runs (108 atoms): 167 to 230 s each on 8 vCPUs (AMD EPYC, Intel Xeon)."]}